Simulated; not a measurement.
{"series": "Thermal ALD from Ru(dmpd)2 and O2", "what_changes": "the film or its face", "about": "These values are gathered from the members' own records, and the series may have further members that aren't given here. A pair of members is compared in the methods that have both. The methods disagree on it if two put it in opposite orders, each by more than any stated margin, and it's otherwise too close to tell if one is within that margin. Signs are counted likewise. A percentage is null where the mean size is within the margin. Agreement between methods doesn't show that they're right.", "quantities": [{"quantity": "the lowest temperature at which the film grows, limited or not, in K", "methods_and_checks": ["Our own mean-field simulations of thermal ALD on one face of the film, every 25 °C from 50 to 650 °C, with rate constants from plane-wave DFT: rev-vdW-DF2's structures and vibrations, and each functional's single points. Doses are 10 Pa of the precursor for 2 s and 100 Pa of each co-reactant for 10 s. optB88-vdW is close kin to rev-vdW-DF2, and RPBE has no dispersion, which can give a molecule a false barrier to landing. The model has only the film's own surface and buries free carbon only where a quantity says so, so it can miss the decomposition that ends a real window. It assumes that by-products never return, so that an uphill cycle can run, that a dose of Si or B limits itself, and that just one layer of a compound film can react in a cycle, and mixes freely. It also assumes that H and a co-reactant's own species don't crowd the precursor's, though in DFT's layers they do. Many windows rest on that, so a note gives rev-vdW-DF2's value with shared crowding where it differs. Each cycle has its own list of steps, whose choice can change a carbon-bearing precursor's growth hundreds of times, and decide whether there is any. A full layer can jam, since a step's products need their whole size in it, which can give a false lack of growth. Growth can be very sensitive to those sizes: making one residue 7% smaller cut one cycle's a hundredfold, and giving fragments that differ only in H their own sizes, in place of one, moved some onsets by over 200 K, in several functionals alike. Growth counts as the film's where it's near its composition, the precursor doesn't go on depositing with its residues, and no one foreign solid stays favoured, with over one atom a nm² of its foreign elements on the face, through all the doses (in unlimited growth, the precursor's) of the last cycle, or of most of the last ones where they swing. One usually is after some dose, so a real film may be impure. Growth doesn't count as self-limited where a longer dose of the precursor, or of a co-reactant with Al or Zn, was found to raise the deposit steeply, to several layers. All four functionals put every checked deposition from a halide, a carbonyl or RuO4 too far uphill, by about half of its enthalpy's mean size, so a lack of growth, or etching, may be false even where they agree. This model missed our pass mark against published processes (70% of each outcome right, and temperatures within 50 K, better than guessing their median and 75% in order). So did an earlier version, whose cases guided its changes. It ran at its own doses, on flat faces, and is fitted to no case, but wasn't built blind to any. Growth counted, self-limited or not, at any temperature that the paper tried, unless one foreign solid stayed favoured. The figures are rev-vdW-DF2's. Its new cases are too few for a pass. Of 6 processes that grew the metal, it grew it in 3, but all of those are just old cases with one more dose. In 6 that grew an oxide or a nitride, it grew no metal, but nothing else either. For 7 precursors, its temperatures of decomposition were a mean 219 K from the published ones (42% of the absolute temperature; +162 K with its sign), or 120 K (23%; +40 K) if their carbon can become graphite, against 85 K for guessing their median. Many of the published ones are only upper bounds, and one is disputed. On the old cases, which are no test of the changes, it grew the metal in 19 of the 24 that did (RPBE in 4, and rev-vdW-DF2 in 2 if every adsorbate crowds every other), and wrongly in 3 of the 11 that didn't. It was off by 78 K (16%; +58 K) in 18 lowest reported temperatures of growth, against 47 K for guessing, and by 267 K (50%; +255 K) in 8 of decomposition, or 126 K (24%; +37 K) with graphite, against 86 K. Temperatures outside 50 to 650 °C count as those ends, and without graphite 9 of the 15 precursors didn't decompose below 650 °C. Most of the processes that grew the metal burn the ligands of Ru, Rh or Ir, and none confirms the model's growth from a chloride, or of a silicide or an aluminide. The model also missed our pass mark on published processes for Co, Cu, Ni, Pt, W and four nitrides, with no silicide or aluminide among them. They were listed beforehand, but the model was then changed after runs on closely related cycles, and a few weren't calculated. In rev-vdW-DF2 it grew the metal in 13 of 15 that did (7 if every adsorbate crowds every other, and 4 in RPBE), though two of those were only a Cu precursor's own decomposition. The count stayed at 13 until more of nitrogen's steps were added, which made it 14, but that came after these results had been seen, so the gain is no test. It grew the metal in just 2 of 12 more that had been set aside as poorer tests. It grew a conducting nitride in 2 of 10 that did, and only from 450 °C. Of 28 that gave an oxide, another nitride or nothing, it wrongly grew the conductor in 11 (4 with that crowding), and nothing in 14. With O₂ or O₃ as the only co-reactant, all 12 processes of Co, Cu, Ni and W really gave oxides, but it gave the metal in 7. It was off by a mean 122 K (23% of the absolute temperature; +89 K with its sign) in 11 lowest reported temperatures of growth, most of all on the nitrides, against 79 K for guessing their median. In 11 temperatures of decomposition, many only bounds and none on Cu or Ni, it was off by 264 K (51%; +264 K), or 135 K (26%; +84 K) with graphite, against 66 K. Those figures count as 650 °C the 2 that didn't grow below that, and the 7 that didn't decompose (1 with graphite)."], "members": [{"member": "Ru(0001)", "note": "None up to 923 K in RPBE. With shared crowding, none. The cycles already deposit from 498 K in rev-vdW-DF2 (solid RuO2), 523 K in r²SCAN+rVV10 (solid RuO2) and 523 K in optB88-vdW (solid RuO2), and only the favouring of that solid keeps this from counting. How much of it would form wasn't calculated. At 350 °C rev-vdW-DF2 favours solid C after Ru(dmpd)2, by 0.81 eV an atom; and RuO2 after O2, by 0.64 eV an atom. The model keeps such atoms on top, for another dose to remove, so a real film may be less pure, or that solid. The precursor's carbon has no sink in the model's main runs, so any that stays shuts the face, and limits the growth by assumption. A lack of deposition by the precursor alone, or a window's upper end, is therefore no sign that it's stable. In the other limit, if its carbon can also become graphite with no barrier, which may be too easy, the precursor alone first goes on depositing at 200 °C in rev-vdW-DF2. Only bare C atoms and chains become graphite, so any other fragments can jam the face, and delay that by over 100 K. RuO2 leaves as fast as its vapour pressure in the model allows at 500 °C in RPBE. That rate is an upper bound, and the pressure can be several powers of ten off, so any etching, onset or end of growth there is unsure. Up to 400 °C the film is etched as RuO4 in only some functionals (350 to 400 °C in RPBE), so that may be their error.", "rev-vdW-DF2": 548.0, "r²SCAN+rVV10": 598.0, "optB88-vdW": 573.0}, {"member": "Ru(10-11)", "note": "None up to 923 K in RPBE. With shared crowding, none. The cycles already deposit from 473 K in r²SCAN+rVV10 (solid RuO2), and only the favouring of that solid keeps this from counting. How much of it would form wasn't calculated. At 300 °C rev-vdW-DF2 favours solid C after Ru(dmpd)2, by 0.62 eV an atom; and RuO2 after O2, by 0.68 eV an atom. The model keeps such atoms on top, for another dose to remove, so a real film may be less pure, or that solid. The precursor's carbon has no sink in the model's main runs, so any that stays shuts the face, and limits the growth by assumption. A lack of deposition by the precursor alone, or a window's upper end, is therefore no sign that it's stable. In the other limit, if its carbon can also become graphite with no barrier, which may be too easy, the precursor alone first goes on depositing at 125 °C in rev-vdW-DF2. Only bare C atoms and chains become graphite, so any other fragments can jam the face, and delay that by over 100 K. RuO3 leaves as fast as its vapour pressure in the model allows at 625 to 650 °C in r²SCAN+rVV10. That rate is an upper bound, and the pressure can be several powers of ten off, so any etching, onset or end of growth there is unsure. Up to 400 °C the film is etched as RuO4 in only some functionals (325 to 400 °C in RPBE), so that may be their error. Near or below the simulated amounts of O*, DFT's layers rebuild the face or react, so their saturation is unsure, and a real face may go on reacting.", "rev-vdW-DF2": 448.0, "r²SCAN+rVV10": 498.0, "optB88-vdW": 448.0}, {"member": "Ru(10-15)", "note": "With shared crowding, none. The cycles already deposit from 423 K in rev-vdW-DF2 (solid RuO2), 448 K in r²SCAN+rVV10 (solid RuO2) and 448 K in optB88-vdW (solid RuO2), and only the favouring of that solid keeps this from counting. How much of it would form wasn't calculated. At 300 °C rev-vdW-DF2 favours solid C after Ru(dmpd)2, by 0.64 eV an atom; and RuO2 after O2, by 0.68 eV an atom. The model keeps such atoms on top, for another dose to remove, so a real film may be less pure, or that solid. In the model all sites are alike, and each fragment and top has the best place that was found, so on this face every site can act as the step's edge, and the terraces have no paths of their own. As the precursor lands, a ligand already lets go of much of its hold on the metal, so its binding includes that, and its first barriers aren't those of the whole molecule. Whether a search finds such a form is partly chance, and can make similar precursors' binding differ by over 2 eV. The precursor's carbon has no sink in the model's main runs, so any that stays shuts the face, and limits the growth by assumption. A lack of deposition by the precursor alone, or a window's upper end, is therefore no sign that it's stable. In the other limit, if its carbon can also become graphite with no barrier, which may be too easy, the precursor alone first goes on depositing at 175 °C in rev-vdW-DF2. Only bare C atoms and chains become graphite, so any other fragments can jam the face, and delay that by over 100 K. RuO2 or RuO3 leaves as fast as its vapour pressure in the model allows at 550 to 650 °C in rev-vdW-DF2; 600 to 650 °C in r²SCAN+rVV10; 525 to 650 °C in optB88-vdW; 400 to 575 °C in RPBE. That rate is an upper bound, and the pressure can be several powers of ten off, so any etching, onset or end of growth there is unsure. Up to 400 °C the film is etched as RuO4 in only some functionals (250 to 400 °C in RPBE), so that may be their error. Near or below the simulated amounts of O*, DFT's layers rebuild the face or react, so their saturation is unsure, and a real face may go on reacting.", "rev-vdW-DF2": 448.0, "r²SCAN+rVV10": 473.0, "optB88-vdW": 523.0, "RPBE": 423.0}], "agreement": {"margin": 25.0, "all methods but RPBE": {"on_each_member's_sign": {"agree": 3, "disagree": 0}, "on_each_pair's_order": {"agree": 2, "disagree": 0, "too_close_to_tell": 1}}, "all methods": {"on_each_member's_sign": {"agree": 3, "disagree": 0}, "on_each_pair's_order": {"agree": 2, "disagree": 0, "too_close_to_tell": 1}}, "r²SCAN+rVV10 against rev-vdW-DF2": {"on_each_member's_sign": {"agree": 3, "disagree": 0}, "on_each_pair's_order": {"agree": 2, "disagree": 0, "too_close_to_tell": 1}, "mean_difference": 41.7, "mean_absolute_difference_as_percent_of_the_mean_size": 8.7, "mean_absolute_difference_in_changes_between_members_as_percent_of_their_mean_size": 25.0}, "optB88-vdW against rev-vdW-DF2": {"on_each_member's_sign": {"agree": 3, "disagree": 0}, "on_each_pair's_order": {"agree": 2, "disagree": 0, "too_close_to_tell": 1}, "mean_difference": 33.3, "mean_absolute_difference_as_percent_of_the_mean_size": 6.9, "mean_absolute_difference_in_changes_between_members_as_percent_of_their_mean_size": 75.0}}}, {"quantity": "the lowest temperature at which one dose of the precursor by itself leaves a C atom a nm² in broken ligands, in K", "methods_and_checks": ["Our own mean-field simulations of thermal ALD on one face of the film, every 25 °C from 50 to 650 °C, with rate constants from plane-wave DFT: rev-vdW-DF2's structures and vibrations, and each functional's single points. Doses are 10 Pa of the precursor for 2 s and 100 Pa of each co-reactant for 10 s. optB88-vdW is close kin to rev-vdW-DF2, and RPBE has no dispersion, which can give a molecule a false barrier to landing. The model has only the film's own surface and buries free carbon only where a quantity says so, so it can miss the decomposition that ends a real window. It assumes that by-products never return, so that an uphill cycle can run, that a dose of Si or B limits itself, and that just one layer of a compound film can react in a cycle, and mixes freely. It also assumes that H and a co-reactant's own species don't crowd the precursor's, though in DFT's layers they do. Many windows rest on that, so a note gives rev-vdW-DF2's value with shared crowding where it differs. Each cycle has its own list of steps, whose choice can change a carbon-bearing precursor's growth hundreds of times, and decide whether there is any. A full layer can jam, since a step's products need their whole size in it, which can give a false lack of growth. Growth can be very sensitive to those sizes: making one residue 7% smaller cut one cycle's a hundredfold, and giving fragments that differ only in H their own sizes, in place of one, moved some onsets by over 200 K, in several functionals alike. Growth counts as the film's where it's near its composition, the precursor doesn't go on depositing with its residues, and no one foreign solid stays favoured, with over one atom a nm² of its foreign elements on the face, through all the doses (in unlimited growth, the precursor's) of the last cycle, or of most of the last ones where they swing. One usually is after some dose, so a real film may be impure. Growth doesn't count as self-limited where a longer dose of the precursor, or of a co-reactant with Al or Zn, was found to raise the deposit steeply, to several layers. All four functionals put every checked deposition from a halide, a carbonyl or RuO4 too far uphill, by about half of its enthalpy's mean size, so a lack of growth, or etching, may be false even where they agree. This model missed our pass mark against published processes (70% of each outcome right, and temperatures within 50 K, better than guessing their median and 75% in order). So did an earlier version, whose cases guided its changes. It ran at its own doses, on flat faces, and is fitted to no case, but wasn't built blind to any. Growth counted, self-limited or not, at any temperature that the paper tried, unless one foreign solid stayed favoured. The figures are rev-vdW-DF2's. Its new cases are too few for a pass. Of 6 processes that grew the metal, it grew it in 3, but all of those are just old cases with one more dose. In 6 that grew an oxide or a nitride, it grew no metal, but nothing else either. For 7 precursors, its temperatures of decomposition were a mean 219 K from the published ones (42% of the absolute temperature; +162 K with its sign), or 120 K (23%; +40 K) if their carbon can become graphite, against 85 K for guessing their median. Many of the published ones are only upper bounds, and one is disputed. On the old cases, which are no test of the changes, it grew the metal in 19 of the 24 that did (RPBE in 4, and rev-vdW-DF2 in 2 if every adsorbate crowds every other), and wrongly in 3 of the 11 that didn't. It was off by 78 K (16%; +58 K) in 18 lowest reported temperatures of growth, against 47 K for guessing, and by 267 K (50%; +255 K) in 8 of decomposition, or 126 K (24%; +37 K) with graphite, against 86 K. Temperatures outside 50 to 650 °C count as those ends, and without graphite 9 of the 15 precursors didn't decompose below 650 °C. Most of the processes that grew the metal burn the ligands of Ru, Rh or Ir, and none confirms the model's growth from a chloride, or of a silicide or an aluminide. The model also missed our pass mark on published processes for Co, Cu, Ni, Pt, W and four nitrides, with no silicide or aluminide among them. They were listed beforehand, but the model was then changed after runs on closely related cycles, and a few weren't calculated. In rev-vdW-DF2 it grew the metal in 13 of 15 that did (7 if every adsorbate crowds every other, and 4 in RPBE), though two of those were only a Cu precursor's own decomposition. The count stayed at 13 until more of nitrogen's steps were added, which made it 14, but that came after these results had been seen, so the gain is no test. It grew the metal in just 2 of 12 more that had been set aside as poorer tests. It grew a conducting nitride in 2 of 10 that did, and only from 450 °C. Of 28 that gave an oxide, another nitride or nothing, it wrongly grew the conductor in 11 (4 with that crowding), and nothing in 14. With O₂ or O₃ as the only co-reactant, all 12 processes of Co, Cu, Ni and W really gave oxides, but it gave the metal in 7. It was off by a mean 122 K (23% of the absolute temperature; +89 K with its sign) in 11 lowest reported temperatures of growth, most of all on the nitrides, against 79 K for guessing their median. In 11 temperatures of decomposition, many only bounds and none on Cu or Ni, it was off by 264 K (51%; +264 K), or 135 K (26%; +84 K) with graphite, against 66 K. Those figures count as 650 °C the 2 that didn't grow below that, and the 7 that didn't decompose (1 with graphite)."], "members": [{"member": "Ru(0001)", "note": "None up to 923 K in RPBE. Perhaps lower in rev-vdW-DF2, r²SCAN+rVV10 and optB88-vdW. The precursor's carbon has no sink in the model's main runs, so any that stays shuts the face, and limits the growth by assumption. A lack of deposition by the precursor alone, or a window's upper end, is therefore no sign that it's stable. In the other limit, if its carbon can also become graphite with no barrier, which may be too easy, the precursor alone first goes on depositing at 200 °C in rev-vdW-DF2. Only bare C atoms and chains become graphite, so any other fragments can jam the face, and delay that by over 100 K.", "rev-vdW-DF2": 323.0, "r²SCAN+rVV10": 323.0, "optB88-vdW": 323.0}, {"member": "Ru(10-11)", "note": "None up to 923 K in RPBE. Perhaps lower in rev-vdW-DF2, r²SCAN+rVV10 and optB88-vdW. The precursor's carbon has no sink in the model's main runs, so any that stays shuts the face, and limits the growth by assumption. A lack of deposition by the precursor alone, or a window's upper end, is therefore no sign that it's stable. In the other limit, if its carbon can also become graphite with no barrier, which may be too easy, the precursor alone first goes on depositing at 125 °C in rev-vdW-DF2. Only bare C atoms and chains become graphite, so any other fragments can jam the face, and delay that by over 100 K.", "rev-vdW-DF2": 323.0, "r²SCAN+rVV10": 323.0, "optB88-vdW": 323.0}, {"member": "Ru(10-15)", "note": "Perhaps lower in rev-vdW-DF2, r²SCAN+rVV10, optB88-vdW and RPBE. In the model all sites are alike, and each fragment and top has the best place that was found, so on this face every site can act as the step's edge, and the terraces have no paths of their own. As the precursor lands, a ligand already lets go of much of its hold on the metal, so its binding includes that, and its first barriers aren't those of the whole molecule. Whether a search finds such a form is partly chance, and can make similar precursors' binding differ by over 2 eV. The precursor's carbon has no sink in the model's main runs, so any that stays shuts the face, and limits the growth by assumption. A lack of deposition by the precursor alone, or a window's upper end, is therefore no sign that it's stable. In the other limit, if its carbon can also become graphite with no barrier, which may be too easy, the precursor alone first goes on depositing at 175 °C in rev-vdW-DF2. Only bare C atoms and chains become graphite, so any other fragments can jam the face, and delay that by over 100 K.", "rev-vdW-DF2": 323.0, "r²SCAN+rVV10": 323.0, "optB88-vdW": 323.0, "RPBE": 323.0}], "agreement": {"margin": 25.0, "all methods but RPBE": {"on_each_member's_sign": {"agree": 3, "disagree": 0}, "on_each_pair's_order": {"agree": 0, "disagree": 0, "too_close_to_tell": 3}}, "all methods": {"on_each_member's_sign": {"agree": 3, "disagree": 0}, "on_each_pair's_order": {"agree": 0, "disagree": 0, "too_close_to_tell": 3}}, "r²SCAN+rVV10 against rev-vdW-DF2": {"on_each_member's_sign": {"agree": 3, "disagree": 0}, "on_each_pair's_order": {"agree": 0, "disagree": 0, "too_close_to_tell": 3}, "mean_difference": 0.0, "mean_absolute_difference_as_percent_of_the_mean_size": 0.0, "mean_absolute_difference_in_changes_between_members_as_percent_of_their_mean_size": null}, "optB88-vdW against rev-vdW-DF2": {"on_each_member's_sign": {"agree": 3, "disagree": 0}, "on_each_pair's_order": {"agree": 0, "disagree": 0, "too_close_to_tell": 3}, "mean_difference": 0.0, "mean_absolute_difference_as_percent_of_the_mean_size": 0.0, "mean_absolute_difference_in_changes_between_members_as_percent_of_their_mean_size": null}}}, {"quantity": "the lowest temperature at which the precursor by itself goes on depositing if its carbon can also become graphite with no barrier, in K", "methods_and_checks": ["Our own mean-field simulations of thermal ALD on one face of the film, every 25 °C from 50 to 650 °C, with rate constants from plane-wave DFT: rev-vdW-DF2's structures and vibrations, and each functional's single points. Doses are 10 Pa of the precursor for 2 s and 100 Pa of each co-reactant for 10 s. optB88-vdW is close kin to rev-vdW-DF2, and RPBE has no dispersion, which can give a molecule a false barrier to landing. The model has only the film's own surface and buries free carbon only where a quantity says so, so it can miss the decomposition that ends a real window. It assumes that by-products never return, so that an uphill cycle can run, that a dose of Si or B limits itself, and that just one layer of a compound film can react in a cycle, and mixes freely. It also assumes that H and a co-reactant's own species don't crowd the precursor's, though in DFT's layers they do. Many windows rest on that, so a note gives rev-vdW-DF2's value with shared crowding where it differs. Each cycle has its own list of steps, whose choice can change a carbon-bearing precursor's growth hundreds of times, and decide whether there is any. A full layer can jam, since a step's products need their whole size in it, which can give a false lack of growth. Growth can be very sensitive to those sizes: making one residue 7% smaller cut one cycle's a hundredfold, and giving fragments that differ only in H their own sizes, in place of one, moved some onsets by over 200 K, in several functionals alike. Growth counts as the film's where it's near its composition, the precursor doesn't go on depositing with its residues, and no one foreign solid stays favoured, with over one atom a nm² of its foreign elements on the face, through all the doses (in unlimited growth, the precursor's) of the last cycle, or of most of the last ones where they swing. One usually is after some dose, so a real film may be impure. Growth doesn't count as self-limited where a longer dose of the precursor, or of a co-reactant with Al or Zn, was found to raise the deposit steeply, to several layers. All four functionals put every checked deposition from a halide, a carbonyl or RuO4 too far uphill, by about half of its enthalpy's mean size, so a lack of growth, or etching, may be false even where they agree. This model missed our pass mark against published processes (70% of each outcome right, and temperatures within 50 K, better than guessing their median and 75% in order). So did an earlier version, whose cases guided its changes. It ran at its own doses, on flat faces, and is fitted to no case, but wasn't built blind to any. Growth counted, self-limited or not, at any temperature that the paper tried, unless one foreign solid stayed favoured. The figures are rev-vdW-DF2's. Its new cases are too few for a pass. Of 6 processes that grew the metal, it grew it in 3, but all of those are just old cases with one more dose. In 6 that grew an oxide or a nitride, it grew no metal, but nothing else either. For 7 precursors, its temperatures of decomposition were a mean 219 K from the published ones (42% of the absolute temperature; +162 K with its sign), or 120 K (23%; +40 K) if their carbon can become graphite, against 85 K for guessing their median. Many of the published ones are only upper bounds, and one is disputed. On the old cases, which are no test of the changes, it grew the metal in 19 of the 24 that did (RPBE in 4, and rev-vdW-DF2 in 2 if every adsorbate crowds every other), and wrongly in 3 of the 11 that didn't. It was off by 78 K (16%; +58 K) in 18 lowest reported temperatures of growth, against 47 K for guessing, and by 267 K (50%; +255 K) in 8 of decomposition, or 126 K (24%; +37 K) with graphite, against 86 K. Temperatures outside 50 to 650 °C count as those ends, and without graphite 9 of the 15 precursors didn't decompose below 650 °C. Most of the processes that grew the metal burn the ligands of Ru, Rh or Ir, and none confirms the model's growth from a chloride, or of a silicide or an aluminide. The model also missed our pass mark on published processes for Co, Cu, Ni, Pt, W and four nitrides, with no silicide or aluminide among them. They were listed beforehand, but the model was then changed after runs on closely related cycles, and a few weren't calculated. In rev-vdW-DF2 it grew the metal in 13 of 15 that did (7 if every adsorbate crowds every other, and 4 in RPBE), though two of those were only a Cu precursor's own decomposition. The count stayed at 13 until more of nitrogen's steps were added, which made it 14, but that came after these results had been seen, so the gain is no test. It grew the metal in just 2 of 12 more that had been set aside as poorer tests. It grew a conducting nitride in 2 of 10 that did, and only from 450 °C. Of 28 that gave an oxide, another nitride or nothing, it wrongly grew the conductor in 11 (4 with that crowding), and nothing in 14. With O₂ or O₃ as the only co-reactant, all 12 processes of Co, Cu, Ni and W really gave oxides, but it gave the metal in 7. It was off by a mean 122 K (23% of the absolute temperature; +89 K with its sign) in 11 lowest reported temperatures of growth, most of all on the nitrides, against 79 K for guessing their median. In 11 temperatures of decomposition, many only bounds and none on Cu or Ni, it was off by 264 K (51%; +264 K), or 135 K (26%; +84 K) with graphite, against 66 K. Those figures count as 650 °C the 2 that didn't grow below that, and the 7 that didn't decompose (1 with graphite)."], "members": [{"member": "Ru(0001)", "note": "No temperature can be given in RPBE. The precursor's carbon has no sink in the model's main runs, so any that stays shuts the face, and limits the growth by assumption. A lack of deposition by the precursor alone, or a window's upper end, is therefore no sign that it's stable. In the other limit, if its carbon can also become graphite with no barrier, which may be too easy, the precursor alone first goes on depositing at 200 °C in rev-vdW-DF2. Only bare C atoms and chains become graphite, so any other fragments can jam the face, and delay that by over 100 K.", "rev-vdW-DF2": 473.0, "r²SCAN+rVV10": 498.0, "optB88-vdW": 473.0}, {"member": "Ru(10-11)", "note": "No temperature can be given in RPBE. With shared crowding, 448 K. The precursor's carbon has no sink in the model's main runs, so any that stays shuts the face, and limits the growth by assumption. A lack of deposition by the precursor alone, or a window's upper end, is therefore no sign that it's stable. In the other limit, if its carbon can also become graphite with no barrier, which may be too easy, the precursor alone first goes on depositing at 125 °C in rev-vdW-DF2. Only bare C atoms and chains become graphite, so any other fragments can jam the face, and delay that by over 100 K.", "rev-vdW-DF2": 398.0, "r²SCAN+rVV10": 423.0, "optB88-vdW": 423.0}, {"member": "Ru(10-15)", "note": "In the model all sites are alike, and each fragment and top has the best place that was found, so on this face every site can act as the step's edge, and the terraces have no paths of their own. As the precursor lands, a ligand already lets go of much of its hold on the metal, so its binding includes that, and its first barriers aren't those of the whole molecule. Whether a search finds such a form is partly chance, and can make similar precursors' binding differ by over 2 eV. The precursor's carbon has no sink in the model's main runs, so any that stays shuts the face, and limits the growth by assumption. A lack of deposition by the precursor alone, or a window's upper end, is therefore no sign that it's stable. In the other limit, if its carbon can also become graphite with no barrier, which may be too easy, the precursor alone first goes on depositing at 175 °C in rev-vdW-DF2. Only bare C atoms and chains become graphite, so any other fragments can jam the face, and delay that by over 100 K.", "rev-vdW-DF2": 448.0, "r²SCAN+rVV10": 498.0, "optB88-vdW": 473.0, "RPBE": 473.0}], "agreement": {"margin": 25.0, "all methods but RPBE": {"on_each_member's_sign": {"agree": 3, "disagree": 0}, "on_each_pair's_order": {"agree": 2, "disagree": 0, "too_close_to_tell": 1}}, "all methods": {"on_each_member's_sign": {"agree": 3, "disagree": 0}, "on_each_pair's_order": {"agree": 2, "disagree": 0, "too_close_to_tell": 1}}, "r²SCAN+rVV10 against rev-vdW-DF2": {"on_each_member's_sign": {"agree": 3, "disagree": 0}, "on_each_pair's_order": {"agree": 2, "disagree": 0, "too_close_to_tell": 1}, "mean_difference": 33.3, "mean_absolute_difference_as_percent_of_the_mean_size": 7.6, "mean_absolute_difference_in_changes_between_members_as_percent_of_their_mean_size": 33.3}, "optB88-vdW against rev-vdW-DF2": {"on_each_member's_sign": {"agree": 3, "disagree": 0}, "on_each_pair's_order": {"agree": 2, "disagree": 0, "too_close_to_tell": 1}, "mean_difference": 16.7, "mean_absolute_difference_as_percent_of_the_mean_size": 3.8, "mean_absolute_difference_in_changes_between_members_as_percent_of_their_mean_size": 33.3}}}, {"quantity": "the width of the film's window of self-limited growth up to 400 °C, in K (25 for each temperature in it)", "methods_and_checks": ["Our own mean-field simulations of thermal ALD on one face of the film, every 25 °C from 50 to 650 °C, with rate constants from plane-wave DFT: rev-vdW-DF2's structures and vibrations, and each functional's single points. Doses are 10 Pa of the precursor for 2 s and 100 Pa of each co-reactant for 10 s. optB88-vdW is close kin to rev-vdW-DF2, and RPBE has no dispersion, which can give a molecule a false barrier to landing. The model has only the film's own surface and buries free carbon only where a quantity says so, so it can miss the decomposition that ends a real window. It assumes that by-products never return, so that an uphill cycle can run, that a dose of Si or B limits itself, and that just one layer of a compound film can react in a cycle, and mixes freely. It also assumes that H and a co-reactant's own species don't crowd the precursor's, though in DFT's layers they do. Many windows rest on that, so a note gives rev-vdW-DF2's value with shared crowding where it differs. Each cycle has its own list of steps, whose choice can change a carbon-bearing precursor's growth hundreds of times, and decide whether there is any. A full layer can jam, since a step's products need their whole size in it, which can give a false lack of growth. Growth can be very sensitive to those sizes: making one residue 7% smaller cut one cycle's a hundredfold, and giving fragments that differ only in H their own sizes, in place of one, moved some onsets by over 200 K, in several functionals alike. Growth counts as the film's where it's near its composition, the precursor doesn't go on depositing with its residues, and no one foreign solid stays favoured, with over one atom a nm² of its foreign elements on the face, through all the doses (in unlimited growth, the precursor's) of the last cycle, or of most of the last ones where they swing. One usually is after some dose, so a real film may be impure. Growth doesn't count as self-limited where a longer dose of the precursor, or of a co-reactant with Al or Zn, was found to raise the deposit steeply, to several layers. All four functionals put every checked deposition from a halide, a carbonyl or RuO4 too far uphill, by about half of its enthalpy's mean size, so a lack of growth, or etching, may be false even where they agree. This model missed our pass mark against published processes (70% of each outcome right, and temperatures within 50 K, better than guessing their median and 75% in order). So did an earlier version, whose cases guided its changes. It ran at its own doses, on flat faces, and is fitted to no case, but wasn't built blind to any. Growth counted, self-limited or not, at any temperature that the paper tried, unless one foreign solid stayed favoured. The figures are rev-vdW-DF2's. Its new cases are too few for a pass. Of 6 processes that grew the metal, it grew it in 3, but all of those are just old cases with one more dose. In 6 that grew an oxide or a nitride, it grew no metal, but nothing else either. For 7 precursors, its temperatures of decomposition were a mean 219 K from the published ones (42% of the absolute temperature; +162 K with its sign), or 120 K (23%; +40 K) if their carbon can become graphite, against 85 K for guessing their median. Many of the published ones are only upper bounds, and one is disputed. On the old cases, which are no test of the changes, it grew the metal in 19 of the 24 that did (RPBE in 4, and rev-vdW-DF2 in 2 if every adsorbate crowds every other), and wrongly in 3 of the 11 that didn't. It was off by 78 K (16%; +58 K) in 18 lowest reported temperatures of growth, against 47 K for guessing, and by 267 K (50%; +255 K) in 8 of decomposition, or 126 K (24%; +37 K) with graphite, against 86 K. Temperatures outside 50 to 650 °C count as those ends, and without graphite 9 of the 15 precursors didn't decompose below 650 °C. Most of the processes that grew the metal burn the ligands of Ru, Rh or Ir, and none confirms the model's growth from a chloride, or of a silicide or an aluminide. The model also missed our pass mark on published processes for Co, Cu, Ni, Pt, W and four nitrides, with no silicide or aluminide among them. They were listed beforehand, but the model was then changed after runs on closely related cycles, and a few weren't calculated. In rev-vdW-DF2 it grew the metal in 13 of 15 that did (7 if every adsorbate crowds every other, and 4 in RPBE), though two of those were only a Cu precursor's own decomposition. The count stayed at 13 until more of nitrogen's steps were added, which made it 14, but that came after these results had been seen, so the gain is no test. It grew the metal in just 2 of 12 more that had been set aside as poorer tests. It grew a conducting nitride in 2 of 10 that did, and only from 450 °C. Of 28 that gave an oxide, another nitride or nothing, it wrongly grew the conductor in 11 (4 with that crowding), and nothing in 14. With O₂ or O₃ as the only co-reactant, all 12 processes of Co, Cu, Ni and W really gave oxides, but it gave the metal in 7. It was off by a mean 122 K (23% of the absolute temperature; +89 K with its sign) in 11 lowest reported temperatures of growth, most of all on the nitrides, against 79 K for guessing their median. In 11 temperatures of decomposition, many only bounds and none on Cu or Ni, it was off by 264 K (51%; +264 K), or 135 K (26%; +84 K) with graphite, against 66 K. Those figures count as 650 °C the 2 that didn't grow below that, and the 7 that didn't decompose (1 with graphite)."], "members": [{"member": "Ru(0001)", "note": "With shared crowding, 0 K. The precursor's own deposition leaves 0 K of rev-vdW-DF2's window if its carbon can also become graphite with no barrier. At 350 °C rev-vdW-DF2 favours solid C after Ru(dmpd)2, by 0.81 eV an atom; and RuO2 after O2, by 0.64 eV an atom. The model keeps such atoms on top, for another dose to remove, so a real film may be less pure, or that solid. The precursor's carbon has no sink in the model's main runs, so any that stays shuts the face, and limits the growth by assumption. A lack of deposition by the precursor alone, or a window's upper end, is therefore no sign that it's stable. In the other limit, if its carbon can also become graphite with no barrier, which may be too easy, the precursor alone first goes on depositing at 200 °C in rev-vdW-DF2. Only bare C atoms and chains become graphite, so any other fragments can jam the face, and delay that by over 100 K. RuO2 leaves as fast as its vapour pressure in the model allows at 500 °C in RPBE. That rate is an upper bound, and the pressure can be several powers of ten off, so any etching, onset or end of growth there is unsure. Up to 400 °C the film is etched as RuO4 in only some functionals (350 to 400 °C in RPBE), so that may be their error.", "rev-vdW-DF2": 150.0, "r²SCAN+rVV10": 100.0, "optB88-vdW": 125.0, "RPBE": 0.0}, {"member": "Ru(10-11)", "note": "With shared crowding, 0 K. The precursor's own deposition leaves 0 K of rev-vdW-DF2's window if its carbon can also become graphite with no barrier. At 300 °C rev-vdW-DF2 favours solid C after Ru(dmpd)2, by 0.62 eV an atom; and RuO2 after O2, by 0.68 eV an atom. The model keeps such atoms on top, for another dose to remove, so a real film may be less pure, or that solid. The precursor's carbon has no sink in the model's main runs, so any that stays shuts the face, and limits the growth by assumption. A lack of deposition by the precursor alone, or a window's upper end, is therefore no sign that it's stable. In the other limit, if its carbon can also become graphite with no barrier, which may be too easy, the precursor alone first goes on depositing at 125 °C in rev-vdW-DF2. Only bare C atoms and chains become graphite, so any other fragments can jam the face, and delay that by over 100 K. RuO3 leaves as fast as its vapour pressure in the model allows at 625 to 650 °C in r²SCAN+rVV10. That rate is an upper bound, and the pressure can be several powers of ten off, so any etching, onset or end of growth there is unsure. Up to 400 °C the film is etched as RuO4 in only some functionals (325 to 400 °C in RPBE), so that may be their error. Near or below the simulated amounts of O*, DFT's layers rebuild the face or react, so their saturation is unsure, and a real face may go on reacting.", "rev-vdW-DF2": 250.0, "r²SCAN+rVV10": 200.0, "optB88-vdW": 250.0, "RPBE": 0.0}, {"member": "Ru(10-15)", "note": "With shared crowding, 0 K. The precursor's own deposition leaves 0 K of rev-vdW-DF2's window if its carbon can also become graphite with no barrier. At 300 °C rev-vdW-DF2 favours solid C after Ru(dmpd)2, by 0.64 eV an atom; and RuO2 after O2, by 0.68 eV an atom. The model keeps such atoms on top, for another dose to remove, so a real film may be less pure, or that solid. In the model all sites are alike, and each fragment and top has the best place that was found, so on this face every site can act as the step's edge, and the terraces have no paths of their own. As the precursor lands, a ligand already lets go of much of its hold on the metal, so its binding includes that, and its first barriers aren't those of the whole molecule. Whether a search finds such a form is partly chance, and can make similar precursors' binding differ by over 2 eV. The precursor's carbon has no sink in the model's main runs, so any that stays shuts the face, and limits the growth by assumption. A lack of deposition by the precursor alone, or a window's upper end, is therefore no sign that it's stable. In the other limit, if its carbon can also become graphite with no barrier, which may be too easy, the precursor alone first goes on depositing at 175 °C in rev-vdW-DF2. Only bare C atoms and chains become graphite, so any other fragments can jam the face, and delay that by over 100 K. RuO2 or RuO3 leaves as fast as its vapour pressure in the model allows at 550 to 650 °C in rev-vdW-DF2; 600 to 650 °C in r²SCAN+rVV10; 525 to 650 °C in optB88-vdW; 400 to 575 °C in RPBE. That rate is an upper bound, and the pressure can be several powers of ten off, so any etching, onset or end of growth there is unsure. Up to 400 °C the film is etched as RuO4 in only some functionals (250 to 400 °C in RPBE), so that may be their error. Near or below the simulated amounts of O*, DFT's layers rebuild the face or react, so their saturation is unsure, and a real face may go on reacting.", "rev-vdW-DF2": 250.0, "r²SCAN+rVV10": 225.0, "optB88-vdW": 175.0, "RPBE": 100.0}], "agreement": {"margin": 25.0, "all methods but RPBE": {"on_each_member's_sign": {"agree": 3, "disagree": 0}, "on_each_pair's_order": {"agree": 2, "disagree": 0, "too_close_to_tell": 1}}, "all methods": {"on_each_member's_sign": {"agree": 1, "disagree": 0, "too_close_to_tell": 2}, "on_each_pair's_order": {"agree": 1, "disagree": 1, "too_close_to_tell": 1}}, "r²SCAN+rVV10 against rev-vdW-DF2": {"on_each_member's_sign": {"agree": 3, "disagree": 0}, "on_each_pair's_order": {"agree": 2, "disagree": 0, "too_close_to_tell": 1}, "mean_difference": -41.7, "mean_absolute_difference_as_percent_of_the_mean_size": 19.2, "mean_absolute_difference_in_changes_between_members_as_percent_of_their_mean_size": 25.0}, "optB88-vdW against rev-vdW-DF2": {"on_each_member's_sign": {"agree": 3, "disagree": 0}, "on_each_pair's_order": {"agree": 2, "disagree": 0, "too_close_to_tell": 1}, "mean_difference": -33.3, "mean_absolute_difference_as_percent_of_the_mean_size": 15.4, "mean_absolute_difference_in_changes_between_members_as_percent_of_their_mean_size": 75.0}, "RPBE against rev-vdW-DF2": {"on_each_member's_sign": {"agree": 1, "disagree": 0, "too_close_to_tell": 2}, "on_each_pair's_order": {"agree": 1, "disagree": 0, "too_close_to_tell": 2}, "mean_difference": -183.0, "mean_absolute_difference_as_percent_of_the_mean_size": 84.6, "mean_absolute_difference_in_changes_between_members_as_percent_of_their_mean_size": 100.0}}}]}